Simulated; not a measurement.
{"material": "Fm-3m SnTe(110) on P2₁/m ZrS₃(001)", "family": "junctions of semiconductors and insulators", "design": {"substrate": "ZrS3", "film": "SnTe", "fit": 1}, "method": "One abrupt interface between two stoichiometric slabs in vacuum, at 0 K, with the film strained to the substrate. Indices are on the axes of each space group's standard setting. Each crystal was relaxed beforehand in r²SCAN+rVV10 in VASP. The learned potential PET-MAD ranked its faces and endings, and with D3 chose the arrangement, and but for magnetic metals and some other magnets set the film's thinning and inner displacements and each slab's far face, which DFT holds as they are. r²SCAN+rVV10 in our DFT code (PAW, 480 eV, dipole correction) relaxed up to 6 Å on each side of the interface, and the same atoms of each slab alone, for up to three pairs of endings. The values are those of the pair with the highest work of separation less the cost of its two cuts, which is the potential's less what the bare slabs gain in DFT. Band edges are those of the unstrained bulk crystals in HSE06, plus any spin–orbit shift, lined up by the atoms' potentials in each slab's middle, and followed to the interface along any field there. The spin–orbit shifts of SnTe are HSE06's own, on that build. They're how far the whole zone's edges move, against the mean potential, when the coupling is turned on. The spin–orbit shifts of ZrS₃ are from r²SCAN in VASP.", "check_against_measurements": {"summary": "The valence offsets were compared with published measurements on 103 pairs, whatever face was measured, and the conduction offsets on 40, many of them derived from measured gaps. They were 0.91 and 0.93 eV off (root mean square). Half of the valence offsets were within 0.38 eV, but 19 missed by over 1 eV, and the worst by 3.9 eV. Sorted afterwards, those with a face that is said to be made neutral by a partly filled plane, or with a warning of a field, did no better than predicting no change, and those with a gap of over 6 eV were about 1.2 eV off. The work and the dipole are unchecked. About a fifth of the library was added after this comparison: most of its magnets, ordered alloys and semimetals, every crystal of over 24 atoms, and those with Pr, Nd or a noble gas.", "properties": {"valence offset": {"bar": "missed, with a mean error in a change of 0.92 eV, against a bar of 0.35 and 1.76 for predicting no change", "least_change_taken_as_resolved": "0.95 eV"}, "conduction offset": {"bar": "missed, with a mean error in a change of 0.70 eV, against a bar of 0.35 and 1.42 for predicting no change", "least_change_taken_as_resolved": "0.95 eV"}}}, "known_limit": "Our DFT code often warns that a k-mesh, which is shifted off Γ, lacks the crystal's symmetry. For 107 bulk crystals with that warning, the HSE06 gaps were within 0.1 eV of VASP's. Its effect on the slabs is untested.", "warnings": ["Nothing tests how far the two crystals would react in time, or whether this interface could be grown. Other faces, endings or oxygen contents can give very different values."], "caution": "Some of these results are doubtful; see the notes after them.", "substrate": {"formula": "ZrS3", "space_group": "P2_1/m", "lattice_lengths_A": [5.143, 3.637, 9.022], "face": "(001)", "cells_in_the_ending": 1, "outer_planes_before_relaxing": "S₂, Zr at 1.6 Å, S at 2.5 Å", "on_the_relaxed_bare_face": "each element's outermost atom lies at a depth of 0.0 Å for S and 1.6 Å for Zr", "hse06_gap_eV": 1.96, "r2scan_rvv10_gap_without_spin_orbit_coupling_eV": 1.43, "spin_orbit_coupling_included": true, "bare_ionisation_energy_eV": 6.59, "bare_electron_affinity_eV": 4.64}, "film": {"formula": "SnTe", "space_group": "Fm-3m", "lattice_lengths_A": [6.337, 6.337, 6.337], "face": "(110)", "cells_in_the_ending": 1, "outer_planes_before_relaxing": "SnTe, SnTe at 2.2 Å", "on_the_relaxed_bare_face": "each element's outermost atom lies at a depth of 0.0 Å for Te and 0.2 Å for Sn", "note": "The lattice lengths are the unstrained crystal's, and the bare levels the strained film's.", "hse06_gap_eV": null, "r2scan_rvv10_gap_without_spin_orbit_coupling_eV": 0.06, "spin_orbit_coupling_included": true, "bare_ionisation_energy_eV": null, "bare_electron_affinity_eV": null}, "fit": "2 cells of SnTe(110) on 3 of ZrS₃(001), with [001] along [1-10], in 56.1 Å² and 112 atoms; the film is strained by −0.6% and −0.6% in the plane and +0.5% along its normal", "values": {"valence_offset_eV": null, "conduction_offset_eV": null, "work_of_separation_J_per_m2": 0.3, "shortest_distance_across_A": 3.39, "interface_dipole_eV": -0.34, "alignment": null}, "standard_errors": {"valence_offset_eV": null, "conduction_offset_eV": null, "interface_dipole_eV": 0.2}, "definitions": {"valence_offset_eV": "The film's valence edge less the substrate's.", "conduction_offset_eV": "The film's conduction edge less the substrate's.", "work_of_separation_J_per_m2": "The energy to part the interface into two relaxed slabs, with the film still strained.", "shortest_distance_across_A": "The shortest distance between an atom of the substrate and one of the film.", "interface_dipole_eV": "How far joining raises the film's levels against the substrate's, from where a common vacuum level puts them.", "standard_errors": "Rough allowances for tied endings, a field in a slab, charge in r²SCAN's bands or a semimetal's gap on the k-mesh. They aren't statistical, and leave out the method's own error."}, "search": ["the learned potential PET-MAD, with D3's dispersion, relaxed 32 placings, and has a work of separation of 0.36 J/m² for this one", "ZrS₃ ends, before relaxing and in one cell of its face, in S₂, Zr at 1.6 Å, S at 2.5 Å", "SnTe ends, before relaxing and in one cell of its face, in SnTe, SnTe at 2.2 Å"], "other_endings": [], "bonding": "shortest distance across 3.39 Å (Sn–S, the film's atom first); contacts within 1.17 times their covalent radii and 0.7 Å of both atoms' shortest: none", "structure": {"cell_A": [[3.637, 5.143, 0.0], [-7.273, 5.143, 0.0], [0.0, 0.0, 60.48]], "symbols": "S S Zr S S Zr S S S S Zr S S Zr S S S S Zr S S Zr S S S S Zr S S Zr S S S S Zr S S Zr S S S S Zr S S Zr S S S S Zr S S Zr S S S S Zr S S Zr S S S S Zr S S Zr S S Sn Te Sn Te Sn Te Sn Te Sn Te Sn Te Sn Te Sn Te Sn Te Sn Te Sn Te Sn Te Sn Te Sn Te Sn Te Sn Te Sn Te Sn Te Sn Te Sn Te", "substrate_atoms": 72, "positions_from_the_learned_potential_A": [[-6.36, 5.06, 6.63], [-2.73, 7.12, 6.63], [-0.91, 6.09, 8.2], [-4.55, 3.52, 9.11], [-2.73, 6.08, 10.07], [-2.73, 8.66, 10.98], [-0.91, 7.62, 12.54], [-4.55, 4.54, 12.56], [-2.73, 6.23, 15.58], [-2.73, 8.29, 15.6], [-0.91, 7.25, 17.16], [-4.55, 4.68, 18.05], [-2.73, 7.25, 19.03], [-6.36, 4.68, 19.92], [-4.55, 3.64, 21.48], [-0.91, 5.7, 21.5], [-2.73, 7.39, 24.52], [-2.73, 9.46, 24.54], [-4.55, 3.27, 26.1], [-0.9, 5.84, 27.02], [-2.73, 8.42, 27.97], [-2.72, 5.85, 28.86], [-4.53, 4.81, 30.43], [-0.91, 6.88, 30.45], [0.91, 5.06, 6.63], [0.9, 1.98, 6.63], [-4.55, 6.09, 8.2], [-4.55, 8.66, 9.11], [-6.37, 6.08, 10.07], [0.91, 3.52, 10.98], [-4.55, 7.62, 12.54], [2.73, 4.54, 12.56], [-6.36, 6.23, 15.58], [0.91, 3.15, 15.6], [-4.55, 7.25, 17.16], [2.73, 4.68, 18.05], [0.91, 2.11, 19.03], [0.91, 4.68, 19.92], [-4.55, 8.78, 21.48], [-4.55, 5.7, 21.5], [0.91, 2.25, 24.52], [0.91, 4.31, 24.54], [-4.55, 8.42, 26.1], [-4.54, 5.85, 27.01], [0.91, 3.27, 27.97], [-6.37, 5.85, 28.86], [2.73, 4.81, 30.46], [-4.55, 6.88, 30.46], [-2.73, 5.06, 6.63], [-2.73, 1.98, 6.63], [-0.91, 0.95, 8.2], [-0.91, 3.52, 9.11], [0.91, 6.08, 10.07], [-2.73, 3.52, 10.98], [-0.91, 2.47, 12.54], [-0.91, 4.54, 12.56], [0.91, 6.23, 15.58], [-2.73, 3.15, 15.6], [-0.91, 2.11, 17.16], [-0.91, 4.68, 18.05], [-2.73, 2.11, 19.03], [-2.73, 4.68, 19.92], [-0.91, 3.64, 21.48], [2.73, 5.7, 21.5], [-2.73, 2.25, 24.52], [-2.73, 4.31, 24.54], [-0.91, 3.27, 26.1], [-0.91, 0.7, 27.02], [-2.72, 3.27, 27.97], [0.92, 5.85, 28.87], [-0.92, 4.81, 30.46], [-0.89, 1.74, 30.44], [2.92, 5.13, 53.77], [0.97, 2.37, 53.85], [-4.45, 6.29, 51.81], [0.98, 6.25, 51.74], [2.83, 5.0, 49.36], [1.01, 2.43, 49.36], [-4.44, 6.29, 47.11], [-2.63, 8.86, 47.11], [2.83, 5.0, 44.85], [1.01, 2.43, 44.85], [-4.44, 6.29, 42.6], [-2.63, 8.86, 42.6], [2.83, 5.0, 40.35], [1.01, 2.43, 40.35], [-4.42, 6.34, 38.17], [-2.64, 8.84, 38.21], [2.83, 5.02, 35.71], [0.98, 2.41, 35.8], [-4.36, 6.45, 33.72], [-2.66, 8.83, 33.69], [-0.72, 7.7, 53.77], [-2.67, 4.94, 53.85], [-0.81, 3.72, 51.81], [-2.65, 8.82, 51.74], [-0.81, 7.58, 49.36], [-2.63, 5.0, 49.36], [-0.81, 3.72, 47.11], [1.01, 6.29, 47.11], [-0.81, 7.58, 44.85], [-2.63, 5.0, 44.85], [-0.81, 3.72, 42.6], [1.01, 6.29, 42.6], [-0.81, 7.58, 40.35], [-2.63, 5.0, 40.35], [-0.78, 3.77, 38.17], [0.99, 6.28, 38.21], [-0.82, 7.6, 35.72], [-2.64, 4.96, 35.79], [-0.71, 3.88, 33.65], [0.97, 6.28, 33.74]], "relaxed_positions_A": [[-6.36, 5.06, 6.63], [-2.73, 7.12, 6.63], [-0.91, 6.09, 8.2], [-4.55, 3.52, 9.11], [-2.73, 6.08, 10.07], [-2.73, 8.66, 10.98], [-0.91, 7.62, 12.54], [-4.55, 4.54, 12.56], [-2.73, 6.23, 15.58], [-2.73, 8.29, 15.6], [-0.91, 7.25, 17.16], [-4.55, 4.68, 18.05], [-2.73, 7.25, 19.03], [-6.36, 4.68, 19.92], [-4.55, 3.64, 21.48], [-0.91, 5.7, 21.5], [-2.73, 7.39, 24.52], [-2.73, 9.46, 24.54], [-4.55, 3.27, 26.1], [-0.91, 5.85, 27.0], [-2.73, 8.42, 27.98], [-2.73, 5.86, 28.86], [-4.53, 4.81, 30.43], [-0.91, 6.89, 30.44], [0.91, 5.06, 6.63], [0.9, 1.98, 6.63], [-4.55, 6.09, 8.2], [-4.55, 8.66, 9.11], [-6.37, 6.08, 10.07], [0.91, 3.52, 10.98], [-4.55, 7.62, 12.54], [2.73, 4.54, 12.56], [-6.36, 6.23, 15.58], [0.91, 3.15, 15.6], [-4.55, 7.25, 17.16], [2.73, 4.68, 18.05], [0.91, 2.11, 19.03], [0.91, 4.68, 19.92], [-4.55, 8.78, 21.48], [-4.55, 5.7, 21.5], [0.91, 2.25, 24.52], [0.91, 4.31, 24.54], [-4.55, 8.42, 26.1], [-4.55, 5.85, 27.0], [0.91, 3.28, 27.98], [-6.37, 5.84, 28.87], [2.72, 4.82, 30.44], [-4.55, 6.89, 30.45], [-2.73, 5.06, 6.63], [-2.73, 1.98, 6.63], [-0.91, 0.95, 8.2], [-0.91, 3.52, 9.11], [0.91, 6.08, 10.07], [-2.73, 3.52, 10.98], [-0.91, 2.47, 12.54], [-0.91, 4.54, 12.56], [0.91, 6.23, 15.58], [-2.73, 3.15, 15.6], [-0.91, 2.11, 17.16], [-0.91, 4.68, 18.05], [-2.73, 2.11, 19.03], [-2.73, 4.68, 19.92], [-0.91, 3.64, 21.48], [2.73, 5.7, 21.5], [-2.73, 2.25, 24.52], [-2.73, 4.31, 24.54], [-0.91, 3.27, 26.1], [-0.91, 0.7, 27.0], [-2.73, 3.28, 27.97], [0.91, 5.85, 28.87], [-0.91, 4.82, 30.45], [-0.9, 1.74, 30.44], [2.88, 5.07, 53.8], [0.93, 2.32, 53.88], [-4.49, 6.23, 51.84], [0.94, 6.2, 51.77], [2.79, 4.95, 49.39], [0.97, 2.38, 49.39], [-4.48, 6.24, 47.14], [-2.66, 8.81, 47.14], [2.79, 4.95, 44.88], [0.97, 2.38, 44.88], [-4.48, 6.24, 42.63], [-2.66, 8.81, 42.63], [2.79, 4.95, 40.38], [0.97, 2.38, 40.38], [-4.41, 6.35, 38.23], [-2.67, 8.8, 38.18], [2.83, 5.01, 35.73], [0.98, 2.39, 35.84], [-4.35, 6.43, 33.8], [-2.67, 8.82, 33.67], [-0.75, 7.65, 53.8], [-2.71, 4.89, 53.88], [-0.85, 3.66, 51.84], [-2.69, 8.77, 51.77], [-0.85, 7.52, 49.39], [-2.66, 4.95, 49.39], [-0.85, 3.66, 47.14], [0.97, 6.24, 47.14], [-0.85, 7.52, 44.88], [-2.66, 4.95, 44.88], [-0.85, 3.66, 42.63], [0.97, 6.24, 42.63], [-0.85, 7.52, 40.38], [-2.66, 4.95, 40.38], [-0.77, 3.78, 38.23], [0.97, 6.23, 38.18], [-0.82, 7.59, 35.73], [-2.65, 4.96, 35.83], [-0.71, 3.85, 33.77], [0.97, 6.24, 33.71]], "largest_force_eV_per_A": 0.016}, "notes_on_the_results": {"warnings": ["Over the whole zone, and with spin–orbit coupling, HSE06 leaves SnTe next to no gap, so it has no band edges to line up."], "why_null": "Values of hse06_gap_eV, bare_ionisation_energy_eV, bare_electron_affinity_eV, valence_offset_eV, conduction_offset_eV and alignment that aren't known to be sound are left out."}, "run_times": ["structure search with the learned potential PET-MAD and D3 (112 atoms): 178 s on 16 vCPUs (AMD EPYC).", "r²SCAN+rVV10 potentials and edges of a bulk crystal in our DFT code, 2 runs (2 to 8 atoms): 4 to 8 s each on 16 vCPUs (AMD EPYC).", "HSE06 band edges of a bulk crystal in our DFT code, 2 runs (2 to 8 atoms): 4 to 9 s each on 16 vCPUs (AMD EPYC).", "r²SCAN+rVV10 relaxation of a slab in our DFT code, 3 runs (40 to 112 atoms): 37 to 947 s each on 16 vCPUs (AMD EPYC, Intel Xeon).", "r²SCAN+rVV10 single point of a slab in our DFT code, 3 runs (40 to 112 atoms): 39 to 377 s each on 16 vCPUs (Intel Xeon).", "HSE06 band edges of ZrS₃, at listed points and over the zone, in our DFT code (8 atoms): 13 s on 16 vCPUs (AMD EPYC).", "HSE06 band edges of SnTe, at listed points and over the zone, in our DFT code (2 atoms): 7 s on 16 vCPUs (AMD EPYC).", "HSE06 band edges of SnTe over the zone, without and with spin–orbit coupling, each started from r²SCAN, in our DFT code (2 atoms): 16 s on 16 vCPUs (Intel Xeon)."]}